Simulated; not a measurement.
{"property": "how strain changes a point defect's energies", "host": "rutile GeO2", "formula": "GeO2", "defect": "Ga on a site of Ge", "symbol": "Ga_Ge", "method": "Plane-wave PAW DFT, in a supercell of 144 sites with one k-point away from Γ, Gaussian smearing of 0.01 eV and no symmetry, at 0 K and without vibrations, dispersion or spin–orbit coupling. Each charge starts from its own lowest site, structure and spin, which a search of many sites, rebonded shapes and random moves had found in r²SCAN and HSE06, without strain and with an older build. HSE06 relaxed the atoms to 0.005 eV/Å without strain, and to 0.01 at each strain of the series. DD-r²SCAN, r²SCAN and HSEsol each moved the atoms again, without strain. Each method has its own lattice and elastic constants, and its cutoff's middle is 510 eV in HSE06, 570 eV in DD-r²SCAN, 570 eV in r²SCAN and 570 eV in HSEsol. DD-r²SCAN is a dielectric-dependent global hybrid on r²SCAN, whose 24.9% of exact exchange is the inverse of r²SCAN's optical permittivity. G₀W₀ gives only the slope of the host's gap, on r²SCAN's orbitals and lattice and among 4×4×4 k-points, and warned that its gap or screening isn't converged. Each relaxed cell was searched for lower electronic states, with an open shell's net spin held. A strained one starts from the unstrained structure and magnetic order, so another form may come lower under strain. Dipoles come from the stress less the perfect supercell's, averaged over the defect's own symmetry. Charged formation energies have Kumagai and Oba's correction, with r²SCAN's static permittivity and its slope in the strain. Their dipoles take the band edge's own slope, in place of the program's estimated offset.", "known_error": "Against measurements, and as a share of their mean size, HSE06 missed the volumes of 12 dopants in Si, Ge, GaAs and diamond by 20% on average, the pressure shifts of 16 levels in Si, Ge, GaAs and InP by 19%, and the traceless dipoles of 6 defects in Si and diamond by 26%, with every clear sign right. Most of those levels' shifts are largely the band's own. No other host was checked, and so no oxide or nitride.", "definitions": "Strain and stress are positive in tension. The conventional cell's a lies along x and its b in the plane of x and y, and tensors are listed as xx, yy, zz, yz, xz and xy. The elastic dipole is minus the formation energy's slope in the strain, with the atoms' chemical potentials fixed. The relaxation volume is that energy's slope in the pressure, where 1 Å³ is 6.24 meV/GPa. It's the crystal's change of volume at a fixed number of sites. An atom's listed neighbours are only its nearest, and may leave out bonds that are over about a tenth longer. A charged defect's values depend on where its electrons go, and have the Fermi level tied to the valence band's top unless they name the conduction band. Where a strain splits either edge, dipoles and slopes take its mean, while the series takes the highest valence state and the lowest conduction one. Under biaxial strain the crystal is a film on the named plane with a free face, and under uniaxial stress a bar along the named direction with free sides, both by linear elasticity. The values hold only for the printed form and its copies under the host's symmetry. Any form on an unlike site or along an unlike bond wasn't strained, though it can lie close in energy and have slopes of the other sign.", "notes": ["All the methods share a supercell and k-point that needn't have the host's symmetry. Where an unpaired electron has nearly equal orbitals to choose from, that can pick one or turn the dipole.", "r²SCAN has no value for the charge 0, since a carrier spread over the supercell."], "host_crystal": {"space_group": "P4_2/mnm", "a_b_c_Å": {"HSE06": [4.408, 4.408, 2.861], "DD-r²SCAN": [4.369, 4.369, 2.844], "r²SCAN": [4.412, 4.412, 2.87], "HSEsol": [4.372, 4.372, 2.849]}, "volume_per_atom_Å3": {"HSE06": 9.27, "DD-r²SCAN": 9.05, "r²SCAN": 9.31, "HSEsol": 9.08}, "bulk_modulus_GPa": {"HSE06": 244, "DD-r²SCAN": 274, "r²SCAN": 241, "HSEsol": 263}, "elastic_constants_in_HSE06_GPa": {"C11": 330, "C12": 179, "C13": 183, "C33": 603, "C44": 158, "C66": 261}, "band_gap_eV": {"HSE06": 3.85, "DD-r²SCAN": 5.43, "r²SCAN": 2.5, "HSEsol": 4.06}, "gap_under_pressure_meV_per_GPa": {"HSE06": 52.8, "DD-r²SCAN": 52.1, "r²SCAN": 51.4, "HSEsol": 51.9, "G₀W₀": 64.3}, "dipole_to_add_per_unit_charge_for_the_conduction_band_in_HSE06_eV": [11.6, 11.6, 20.1, 0.0, 0.0, 0.0]}, "states": [{"charge": 0, "net_spin_μB": 1, "structure_in_HSE06": {"point_group_within_0.04_Å": "m", "in_words": "One Ga has 6 O at 1.88 to 2.06 Å, and lies on a site of Ge, which in the perfect crystal has 6 neighbours at a mean 1.89 Å. The largest moments, in μB, are 0.77 on O.", "nearest_atoms_Å": ["Ga 0.00 0.00 0.00", "O 0.82 -0.82 -1.47", "O 0.81 -0.81 1.54", "O -0.93 0.93 -1.43", "O -1.45 -1.30 0.07", "O 1.30 1.45 0.07", "O -0.95 0.95 1.55"]}, "Bader_charges_and_volumes_in_HSE06": "Ga +2.09 e and 6.5 Å³; the perfect host's Ge +2.64 e and 5.9 Å³; the perfect host's O -1.32 e and 11.0 Å³", "elastic_dipole_eV": {"HSE06": [5.9, 5.9, 7.6, -0.3, 0.3, -1.7], "DD-r²SCAN": [6.7, 6.7, 8.2, -0.3, 0.3, -2.6], "HSEsol": [5.8, 5.8, 7.3, -0.2, 0.2, -1.3]}, "relaxation_volume_Å3": {"HSE06": 4.1, "DD-r²SCAN": 4.1, "HSEsol": 3.7}, "slopes_of_the_formation_energy": {"meV_per_%_of_biaxial_strain": {"(0 0 1)": {"HSE06": -72, "DD-r²SCAN": -83, "HSEsol": -71}}, "meV_per_%_of_strain_under_uniaxial_stress": {"[1 0 0]": {"HSE06": -20, "DD-r²SCAN": -22, "HSEsol": -19}}}}, {"charge": -1, "net_spin_μB": 0, "structure_in_HSE06": {"point_group_within_0.1_Å": "mmm", "in_words": "One Ga has 6 O at 1.94 to 1.97 Å, and lies on a site of Ge, which in the perfect crystal has 6 neighbours at a mean 1.89 Å.", "nearest_atoms_Å": ["Ga 0.00 0.00 0.00", "O 0.87 -0.87 1.49", "O -0.87 0.87 -1.49", "O -0.87 0.87 1.49", "O 0.87 -0.87 -1.49", "O -1.39 -1.39 0.00", "O 1.39 1.39 0.00"]}, "Bader_charges_and_volumes_in_HSE06": "Ga +2.09 e and 6.5 Å³", "elastic_dipole_eV": {"HSE06": [4.7, 4.7, 6.2, 0.0, 0.0, 2.7], "DD-r²SCAN": [5.1, 5.1, 6.4, 0.0, 0.0, 2.7], "r²SCAN": [4.4, 4.4, 5.8, 0.0, 0.0, 2.6], "HSEsol": [4.8, 4.8, 5.9, 0.0, 0.0, 2.6]}, "relaxation_volume_Å3": {"HSE06": 3.2, "DD-r²SCAN": 3.1, "r²SCAN": 3.1, "HSEsol": 3.0}, "relaxation_volume_with_the_Fermi_level_at_the_conduction_band_Å3": {"HSE06": -5.2, "DD-r²SCAN": -5.2, "r²SCAN": -5.1, "HSEsol": -5.3}, "slopes_of_the_formation_energy": {"meV_per_%_of_biaxial_strain": {"(0 0 1)": {"HSE06": -56, "DD-r²SCAN": -64, "r²SCAN": -53, "HSEsol": -60}}, "meV_per_%_of_strain_under_uniaxial_stress": {"[1 0 0]": {"HSE06": -15, "DD-r²SCAN": -17, "r²SCAN": -14, "HSEsol": -16}}}}], "levels": [{"transition": "(0/-1)", "above_the_valence_band_eV": {"HSE06": 0.24, "DD-r²SCAN": 0.87, "HSEsol": 0.15}, "growth_of_its_distance_from_the_valence_band_meV_per_GPa": {"HSE06": -5, "DD-r²SCAN": -6, "HSEsol": -4}, "growth_of_its_distance_from_the_conduction_band_meV_per_GPa": {"HSE06": 58, "DD-r²SCAN": 58, "HSEsol": 56}}], "agreement_of_the_methods": "Each of the defect's volumes and slopes has 3 to 4 methods. Of the 9 that aren't close to zero, they agree on every sign, and their range is a median 15% of the largest size. They agree on the order of the charges' volumes.", "series_in_HSE06": {"hydrostatic_pressure": {"volume_change_%": [-1.5, 0.0, 1.5], "pressure_GPa": [3.84, 0.0, -3.49], "band_gap_eV": [4.052, 3.854, 3.665], "charge_0": {"change_in_formation_energy_meV": [93, 0, -92], "mean_distance_from_Ga_to_its_6_nearest_O_Å": [1.938, 1.948, 1.958]}, "charge_-1": {"change_in_formation_energy_meV": [76, 0, -73], "mean_distance_from_Ga_to_its_6_nearest_O_Å": [1.935, 1.945, 1.956]}, "(0/-1)_above_the_valence_band_eV": [0.221, 0.238, 0.257]}, "biaxial_strain_on_(0 0 1)": {"strain_%": [-2.0, -1.0, 0.0, 1.0, 2.0], "stress_GPa": [-8.97, -4.23, 0.0, 3.73, 6.98], "volume_change_per_unit_strain": 1.39, "band_gap_eV": [4.126, 3.977, 3.854, 3.756, 3.685], "rise_of_the_valence_top_beyond_its_mean_slope_meV": [-15, -4, 0, -4, -15], "charge_0": {"change_in_formation_energy_meV": [154, 75, 0, -70, -137], "mean_distance_from_Ga_to_its_6_nearest_O_Å": [1.933, 1.941, 1.948, 1.955, 1.962]}, "charge_-1": {"change_in_formation_energy_meV": [132, 62, 0, -52, -95], "mean_distance_from_Ga_to_its_6_nearest_O_Å": [1.93, 1.938, 1.945, 1.953, 1.961]}, "(0/-1)_above_the_valence_band_eV": [0.217, 0.225, 0.238, 0.256, 0.28]}, "uniaxial_stress_along_[1 0 0]": {"strain_%": [-1.0, 0.0, 1.0], "stress_GPa": [-2.19, 0.0, 2.19], "volume_change_per_unit_strain": 0.38, "band_gap_eV": [3.891, 3.854, 3.829], "rise_of_the_valence_top_beyond_its_mean_slope_meV": [-7, 0, -6], "charge_0": {"change_in_formation_energy_meV": [19, 0, -21], "mean_distance_from_Ga_to_its_6_nearest_O_Å": [1.946, 1.948, 1.95]}, "charge_-1": {"change_in_formation_energy_meV": [22, 0, -10], "mean_distance_from_Ga_to_its_6_nearest_O_Å": [1.943, 1.945, 1.948]}, "(0/-1)_above_the_valence_band_eV": [0.241, 0.238, 0.249]}}, "run_times": ["HSE06 relaxation and search for lower states of the perfect supercell, in the DFT code (144 atoms): 21 s on one H200.", "HSE06 relaxation and search for lower states, in the DFT code, 2 runs (144 atoms): 26 to 30 s each on one H100.", "HSE06 relaxations and searches for lower states under strain of the perfect supercell, in the DFT code, 2 runs (144 atoms): 35 to 42 s each on one H200.", "HSE06 relaxations and searches for lower states under strain of the perfect supercell, in the DFT code (144 atoms): 75 s on one H100.", "HSE06 relaxations and searches for lower states under strain, in the DFT code, 2 runs (144 atoms): 170 to 261 s each on one H100.", "DD-r²SCAN relaxation and search for lower states of the perfect supercell, in the DFT code (144 atoms): 28 s on one H200.", "DD-r²SCAN relaxation and search for lower states, in the DFT code, 2 runs (144 atoms): 42 to 45 s each on one H100.", "r²SCAN relaxation and search for lower states of the perfect supercell, in the DFT code (144 atoms): 155 s on 8 vCPUs (Intel Xeon).", "r²SCAN relaxation and search for lower states, in the DFT code, 2 runs (144 atoms): 269 to 510 s each on 8 vCPUs (Intel Xeon).", "HSEsol relaxation and search for lower states of the perfect supercell, in the DFT code (144 atoms): 31 s on one H200.", "HSEsol relaxation and search for lower states, in the DFT code, 2 runs (144 atoms): 40 to 72 s each on one H100."]}